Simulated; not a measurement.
{"formula": "Ra2P2S6", "space_group": "P2_1/c", "property": "orbital make-up of the electronic states", "method": {"name": "r²SCAN+rVV10, with Löwdin's projections of the states", "program": "our DFT code", "known_error": "In our tests on 61 crystals, our DFT code and VASP agreed within 0.05 eV on a centre and 1 point on a share nine times in ten, but another choice of orbitals often changes a share by 10 to 60% of itself, and typically moves a centre by 0.1 eV, or by 0.3 for an early metal's d and 0.7 for a metal's p."}, "notes": ["Our DFT code projects the states on free atoms' orbitals, made orthogonal by Löwdin's method, and our own script averages over energy, so counts and shares are approximate.", "A shell's centre is the mean energy of the middle 80% of its filled states, over all its element's atoms, and its marks are the means around their 10% and 90% points. Its count includes its share of the bonds, so a formally empty shell has one too.", "Energies are from the valence-band top, and states are counted down to −17 eV. A shell may have gaps between its marks, so its centre is a mean and needn't be a level. Weight in a distant band can pull a mark far out, and the centre too.", "The shares of the highest filled and the lowest empty state are means over any states that are degenerate with them. Those within 0.3 eV can differ, since a flatter band nearby can outweigh that state.", "The empty d shell of Ra is projected on for the shares, and not for the counts.", "The d shell of Ra is wide enough to take in part of the neighbours' states, so its weight in the filled states can be too high.", "The values leave out spin–orbit coupling.", "The remaining notes are on the crystal's structure and ground state.", "Nearly all the compounds of Ra from which the hull is built are copies of like elements' compounds, so a missing competing phase is likelier than usual.", "The gap in r²SCAN+rVV10 is typically 20 to 30% too narrow, by our tests."], "caution": "Some of these results are doubtful; see the notes after them.", "values": {"filled_shells": {"P 3p": {"electrons_per_atom": 3.0, "centre_eV": null, "lower_mark_eV": null, "upper_mark_eV": -2.7}, "S 3p": {"electrons_per_atom": 4.8, "centre_eV": -1.83, "lower_mark_eV": -5.4, "upper_mark_eV": -0.3}}, "shares_within_0.3_eV_of_the_valence_band_top_percent": {"S 3p": 91, "Ra 6d": 3, "P 3p": 2, "the rest": 4}, "shares_within_0.3_eV_of_the_conduction_band_bottom_percent": {"S 3p": 35, "P 3p": 15, "Ra 6d": 11, "the rest": 40}, "shares_of_the_highest_filled_state_percent": {"S 3p": 95, "Ra 6d": 3, "the rest": 2}, "shares_of_the_lowest_empty_state_percent": {"S 3p": 36, "P 3p": 13, "Ra 6d": 9, "the rest": 42}}, "structure": {"cell": {"a": 6.87, "b": 7.435, "c": 12.483, "beta": 124.52}, "sites": [["Ra", "4e", 0.2201, 0.0711, 0.2471], ["P", "4e", 0.4739, 0.6218, 0.442], ["S", "4e", 0.2792, 0.7098, 0.973], ["S", "4e", 0.2963, 0.541, 0.2543], ["S", "4e", 0.1992, 0.2804, 0.4858]], "relaxed_in": "r²SCAN+rVV10", "starting_structure": "a guess, made by putting other elements into another crystal's structure, with its cell estimated from like compounds, by learned potentials and a fit to DFT's volumes"}, "ground_state": {"method": "r²SCAN+rVV10", "program": "our DFT code", "energy_above_hull_meV_per_atom": 0, "magnetic_order": "none"}, "notes_on_the_results": {"notes": ["Part of P 3p lies far down, among the s bands, which pull its lower mark down to −12.6 eV, and can pull its centre too, which comes out at −6.89 eV, so neither is given as a value.", "The rest of the states lies in shells that aren't named, such as most elements' outer s, or in no orbital, as between the atoms. At the conduction-band bottom it is so large that the named shells are a poor description. Most metals' empty p shells aren't projected on, so their neighbours' counts and shares take in part of that weight.", "The remaining notes are on the crystal's structure and ground state.", "The crystal's relaxation moved far from the starting structure."]}, "run_times": {"this_property": ["Our DFT code, r²SCAN+rVV10 single point with density of states, 2 runs (20 atoms, 48 k-points, 384-point k-mesh for the density of states): 2.4 to 2.7 min each on 16 vCPUs (Intel Xeon).", "Of these, the runs added for the analysis of the shells (methods run: r²SCAN+rVV10) used 43 vCPU-minutes.", "Of these, the runs added for the analysis of the band edges (methods run: r²SCAN+rVV10) used 38 vCPU-minutes.", "A calculation may also rest on runs that weren't added for it."]}}